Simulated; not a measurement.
{"material": "P4₂/mnm IrO₂(100) on Fm-3m CeO₂(110)", "family": "metals on semiconductors and insulators", "design": {"substrate": "CeO2", "film": "IrO2", "fit": 1}, "method": "One abrupt interface between two stoichiometric slabs in vacuum, at 0 K, with the film strained to the substrate. Indices are on the axes of each space group's standard setting. Each crystal was relaxed beforehand in r²SCAN+rVV10 in VASP. The learned potential PET-MAD ranked its faces and endings, and with D3 chose the arrangement, and but for magnetic metals and some other magnets set the film's thinning and inner displacements and each slab's far face, which DFT holds as they are. r²SCAN+rVV10 in our DFT code (PAW, 480 eV, dipole correction) relaxed up to 6 Å on each side of the interface, and the same atoms of each slab alone, for up to three pairs of endings. The values are those of the pair with the highest work of separation less the cost of its two cuts, which is the potential's less what the bare slabs gain in DFT. Band edges are those of the unstrained bulk crystals in HSE06, plus any spin–orbit shift from r²SCAN in VASP, lined up by the atoms' potentials in each slab's middle, and followed to the interface along any field there.", "check_against_measurements": {"summary": "The barriers were compared with published measurements on 249 pairs, whatever face was measured and with a pair's two barriers related by its measured gap, and were 0.45 eV off for electrons and 0.53 for holes (root mean square), with the largest misses on wide gaps. Their differences between two substrates under one metal beat predicting none, though for electrons only narrowly without the gaps of over 5 eV, but those between two metals on one substrate didn't: they were 0.44 eV off against 0.38, though 70% of those measured at 0.2 eV or more had the right sign. The works were compared with those of 62 pairs, mostly from liquid drops on ceramics or glass and then raised by 28% (the median by which the solid metals' calculated surface energies exceed their liquids' measured surface tensions), and were 0.76 J/m² too high on average, most of all on nitrides, SiC and diamond, and their differences were worse than predicting none (1.04 against 0.54 J/m²). The dipole is unchecked. Where two metals' barriers were calculated to differ by 0.65 eV or more, the measured difference was typically a third of that, so a ranking of metals is the calculation's, and may not hold in real contacts. The 25 electron barriers that were calculated at 0.6 eV or less, with 1.5 eV or more for holes, were 0.5 eV too low on average. About a fifth of the library was added after this comparison: most of its magnets, ordered alloys and semimetals, every crystal of over 24 atoms, and those with Pr, Nd or a noble gas. Eleven electron barriers with those metals, seven of them Cr's, were then 0.77 eV off, or 0.43 without Cr on BN, which was 2.2 eV too low. Three more were stopped unfinished.", "properties": {"electron barrier": {"bar": "missed, with an error in a change of substrate of 0.63 eV, against a bar of 0.40 and 1.31 for predicting no change", "least_change_taken_as_resolved": "0.65 eV"}, "hole barrier": {"bar": "missed, with an error in a change of substrate of 0.80 eV, against a bar of 0.40 and 1.71 for predicting no change", "least_change_taken_as_resolved": "0.8 eV"}}, "failed": {"a barrier's change between two metals on one substrate": "an error of 0.44 eV, against a bar of 0.40 and 0.38 for predicting no change", "work of separation": "an error in a change of 1.04 J/m², against a bar of 0.45 and 0.54 for predicting no change"}}, "known_limit": "Against measurements of liquid metals on crystals with a gap, this method's works of separation did worse than predicting no change. They are those of ideal, clean faces, and can be many times the measured ones, above all on diamond, SiC and nitrides.", "warnings": ["Nothing tests how far the two crystals would react in time, or whether this interface could be grown. Other faces, endings or oxygen contents can give very different values."], "caution": "Some of these results are doubtful; see the notes after them.", "substrate": {"formula": "CeO2", "space_group": "Fm-3m", "lattice_lengths_A": [5.422, 5.422, 5.422], "face": "(110)", "cells_in_the_ending": 1, "outer_planes_before_relaxing": "CeO₂, CeO₂ at 1.9 Å", "on_the_relaxed_bare_face": "each element's outermost atom lies at a depth of 0.0 Å for O and 0.1 Å for Ce", "hse06_gap_eV": 3.48, "r2scan_rvv10_gap_without_spin_orbit_coupling_eV": 2.23, "spin_orbit_coupling_included": true, "bare_ionisation_energy_eV": 6.05, "bare_electron_affinity_eV": 2.57}, "film": {"formula": "IrO2", "space_group": "P4_2/mnm", "lattice_lengths_A": [4.47, 4.47, 3.159], "face": "(100)", "cells_in_the_ending": 1, "outer_planes_before_relaxing": "O, Ir at 0.9 Å, O at 1.7 Å, O at 2.2 Å", "on_the_relaxed_bare_face": "each element's outermost atom lies at a depth of 0.0 Å for O and 0.9 Å for Ir", "note": "The lattice lengths are the unstrained crystal's, and the bare levels the strained film's.", "bare_work_function_eV": 6.13}, "fit": "3 cells of IrO₂(100) on 2 of CeO₂(110), with [01-1] along [001], in 41.6 Å² and 114 atoms; the film is strained by −0.9% and −1.0% in the plane and +1.3% along its normal", "values": {"electron_barrier_eV": 1.13, "hole_barrier_eV": 2.35, "work_of_separation_J_per_m2": 1.51, "shortest_distance_across_A": 1.9, "interface_dipole_eV": 2.43}, "standard_errors": {}, "definitions": {"electron_barrier_eV": "The substrate's conduction edge less the Fermi level.", "hole_barrier_eV": "The Fermi level less the substrate's valence edge.", "work_of_separation_J_per_m2": "The energy to part the interface into two relaxed slabs, with the film still strained.", "shortest_distance_across_A": "The shortest distance between an atom of the substrate and one of the film.", "interface_dipole_eV": "How far joining raises the film's levels against the substrate's, from where a common vacuum level puts them."}, "search": ["the learned potential PET-MAD, with D3's dispersion, relaxed 32 placings, and has a work of separation of 1.57 J/m² for this one", "CeO₂ ends, before relaxing and in one cell of its face, in CeO₂, CeO₂ at 1.9 Å", "IrO₂ ends, before relaxing and in one cell of its face, in O, Ir at 0.9 Å, O at 1.7 Å, O at 2.2 Å"], "other_endings": [], "bonding": "shortest distance across 1.90 Å (Ir–O, the film's atom first); contacts within 1.17 times their covalent radii and 0.7 Å of both atoms' shortest: Ir–O 4.8 per nm² at 1.90–2.06 Å, O–Ce 4.8 per nm² at 2.22–2.40 Å, Ir–Ce 2.4 per nm² at 2.93 Å", "structure": {"cell_A": [[0.0, 5.422, 0.0], [-7.668, 0.0, 0.0], [0.0, 0.0, 46.08]], "symbols": "Ce O O Ce O O Ce O O Ce O O Ce O O Ce O O Ce O O Ce O O Ce O O Ce O O Ce O O Ce O O Ce O O Ce O O Ce O O Ce O O Ce O O Ce O O Ce O O Ce O O O Ir O O Ir O O Ir O O Ir O O Ir O O Ir O O Ir O O Ir O O Ir O O Ir O O Ir O O Ir O O Ir O O Ir O O Ir O O Ir O O Ir O O Ir O", "substrate_atoms": 60, "positions_from_the_learned_potential_A": [[-1.92, 2.71, 7.14], [-3.84, 3.99, 7.02], [-7.67, 1.42, 7.02], [-3.83, 5.42, 8.78], [-1.91, 1.36, 8.89], [-1.92, 4.06, 8.89], [-1.92, 2.71, 10.85], [-3.84, 4.06, 10.81], [-3.83, 1.35, 10.81], [-0.0, 0.0, 12.72], [-1.92, 1.36, 12.72], [-1.92, 4.07, 12.72], [-1.92, 2.71, 14.63], [-0.0, 4.07, 14.63], [-3.83, 1.36, 14.63], [-3.83, 0.0, 16.55], [-1.92, 1.36, 16.55], [-1.92, 4.07, 16.55], [-1.92, 2.71, 18.47], [-3.83, 4.07, 18.47], [-0.0, 1.36, 18.47], [-3.84, 0.02, 20.37], [-1.92, 1.37, 20.32], [-1.88, 4.08, 20.42], [-1.95, 2.83, 22.28], [-4.03, 4.1, 22.22], [-3.71, 1.43, 22.3], [-3.76, 0.03, 24.16], [-1.91, 1.64, 24.79], [-1.88, 4.68, 23.36], [-5.75, 2.71, 7.14], [-0.01, 3.99, 7.02], [-3.83, 1.42, 7.02], [-7.67, 5.42, 8.78], [-5.75, 1.36, 8.89], [-5.75, 4.06, 8.89], [-5.75, 2.71, 10.85], [-0.0, 4.06, 10.81], [-7.67, 1.35, 10.81], [-3.83, 0.0, 12.72], [-5.75, 1.36, 12.72], [-5.75, 4.07, 12.72], [-5.75, 2.71, 14.63], [-3.83, 4.07, 14.63], [0.0, 1.36, 14.63], [0.0, 0.0, 16.55], [-5.75, 1.36, 16.55], [-5.75, 4.07, 16.55], [-5.75, 2.71, 18.47], [0.0, 4.07, 18.47], [-3.83, 1.36, 18.47], [-7.64, 5.42, 20.39], [-5.76, 1.34, 20.45], [-5.78, 4.05, 20.28], [-5.72, 2.66, 22.34], [-7.33, 4.14, 22.43], [-0.18, 1.46, 22.32], [-0.12, 0.23, 24.2], [-5.82, 0.97, 23.85], [-4.51, 3.59, 24.94], [-6.68, 0.57, 39.06], [-7.65, 1.91, 38.05], [-5.84, 1.76, 37.19], [-0.71, 0.87, 36.61], [-7.62, 4.65, 35.77], [-6.85, 3.03, 34.91], [-6.85, 0.32, 34.36], [-7.63, 1.93, 33.49], [-5.85, 1.73, 32.63], [-0.74, 0.82, 32.08], [-7.63, 4.63, 31.22], [-6.87, 3.0, 30.39], [-6.85, 0.28, 29.78], [-7.62, 1.91, 28.96], [-5.81, 1.81, 28.13], [-0.65, 0.88, 27.45], [-7.62, 4.57, 26.73], [-6.86, 3.01, 25.8], [-1.57, 2.38, 39.06], [-2.54, 3.71, 38.05], [-0.73, 3.56, 37.19], [-3.27, 2.68, 36.61], [-2.51, 1.03, 35.77], [-1.74, 4.83, 34.91], [-1.74, 2.12, 34.36], [-2.52, 3.74, 33.49], [-0.74, 3.54, 32.63], [-3.29, 2.63, 32.08], [-2.52, 1.01, 31.22], [-1.76, 4.8, 30.39], [-1.77, 2.07, 29.78], [-2.53, 3.73, 28.95], [-0.74, 3.53, 28.21], [-3.24, 2.72, 27.43], [-2.47, 1.04, 26.66], [-1.79, 4.76, 25.95], [-4.12, 4.18, 39.06], [-5.1, 0.1, 38.05], [-3.28, 5.37, 37.19], [-5.83, 4.48, 36.61], [-5.07, 2.84, 35.77], [-4.3, 1.22, 34.91], [-4.3, 3.93, 34.36], [-5.07, 0.12, 33.49], [-3.3, 5.34, 32.63], [-5.85, 4.44, 32.08], [-5.07, 2.83, 31.22], [-4.31, 1.2, 30.38], [-4.32, 3.92, 29.77], [-5.05, 0.14, 28.92], [-3.21, 0.02, 28.18], [-5.77, 4.53, 27.4], [-5.07, 2.84, 26.59], [-4.33, 1.13, 26.0]], "relaxed_positions_A": [[-1.92, 2.71, 7.14], [-3.84, 3.99, 7.02], [-7.67, 1.42, 7.02], [-3.83, 5.42, 8.78], [-1.91, 1.36, 8.89], [-1.92, 4.06, 8.89], [-1.92, 2.71, 10.85], [-3.84, 4.06, 10.81], [-3.83, 1.35, 10.81], [0.0, 0.0, 12.72], [-1.92, 1.36, 12.72], [-1.92, 4.07, 12.72], [-1.92, 2.71, 14.63], [0.0, 4.07, 14.63], [-3.83, 1.36, 14.63], [-3.83, 0.0, 16.55], [-1.92, 1.36, 16.55], [-1.92, 4.07, 16.55], [-1.92, 2.71, 18.47], [-3.83, 4.07, 18.47], [0.0, 1.36, 18.47], [-3.83, 0.01, 20.38], [-1.92, 1.35, 20.34], [-1.88, 4.07, 20.44], [-1.94, 2.83, 22.32], [-4.05, 4.11, 22.24], [-3.72, 1.46, 22.3], [-3.77, 0.13, 24.2], [-1.76, 1.71, 24.78], [-1.9, 4.7, 23.39], [-5.75, 2.71, 7.14], [-0.01, 3.99, 7.02], [-3.83, 1.42, 7.02], [-7.67, 5.42, 8.78], [-5.75, 1.36, 8.89], [-5.75, 4.06, 8.89], [-5.75, 2.71, 10.85], [-0.0, 4.06, 10.81], [-7.67, 1.35, 10.81], [-3.83, 0.0, 12.72], [-5.75, 1.36, 12.72], [-5.75, 4.07, 12.72], [-5.75, 2.71, 14.63], [-3.83, 4.07, 14.63], [0.0, 1.36, 14.63], [0.0, 0.0, 16.55], [-5.75, 1.36, 16.55], [-5.75, 4.07, 16.55], [-5.75, 2.71, 18.47], [0.0, 4.07, 18.47], [-3.83, 1.36, 18.47], [-7.66, 5.43, 20.39], [-5.75, 1.34, 20.43], [-5.78, 4.06, 20.29], [-5.73, 2.66, 22.29], [-7.34, 4.14, 22.45], [-0.14, 1.47, 22.29], [-0.13, 0.21, 24.17], [-5.81, 1.06, 23.96], [-4.24, 3.71, 25.09], [-6.4, 0.69, 39.15], [-7.37, 2.03, 38.14], [-5.55, 1.88, 37.28], [-0.43, 0.99, 36.7], [-7.34, 4.77, 35.86], [-6.57, 3.15, 35.0], [-6.57, 0.44, 34.45], [-7.34, 2.05, 33.58], [-5.57, 1.85, 32.72], [-0.45, 0.95, 32.18], [-7.34, 4.75, 31.31], [-6.58, 3.13, 30.48], [-6.57, 0.41, 29.87], [-7.33, 2.04, 29.04], [-5.51, 1.92, 28.26], [-0.37, 1.0, 27.56], [-7.28, 4.71, 26.9], [-6.58, 3.16, 25.98], [-1.28, 2.5, 39.15], [-2.25, 3.84, 38.14], [-0.44, 3.69, 37.28], [-2.98, 2.8, 36.7], [-2.23, 1.16, 35.86], [-1.46, 4.96, 35.0], [-1.46, 2.25, 34.45], [-2.23, 3.86, 33.58], [-0.45, 3.66, 32.72], [-3.01, 2.75, 32.18], [-2.23, 1.14, 31.32], [-1.47, 4.94, 30.47], [-1.47, 2.22, 29.88], [-2.25, 3.85, 29.02], [-0.47, 3.66, 28.26], [-2.96, 2.81, 27.53], [-2.19, 1.14, 26.72], [-1.42, 4.85, 26.03], [-3.84, 4.31, 39.15], [-4.81, 0.22, 38.14], [-3.0, 5.49, 37.28], [-5.54, 4.61, 36.7], [-4.78, 2.96, 35.86], [-4.01, 1.34, 35.0], [-4.01, 4.05, 34.45], [-4.79, 0.25, 33.58], [-3.01, 5.47, 32.72], [-5.57, 4.56, 32.18], [-4.79, 2.96, 31.32], [-4.01, 1.34, 30.48], [-4.02, 4.05, 29.89], [-4.75, 0.26, 29.05], [-2.92, 0.13, 28.26], [-5.45, 4.62, 27.56], [-4.78, 2.94, 26.74], [-4.09, 1.2, 26.12]], "largest_force_eV_per_A": 0.089}, "notes_on_the_results": {"warnings": ["The joined cell has rearranged, moving an atom of O in CeO₂ by 1.8 Å, and another search could end elsewhere.", "The crystals have begun to react or mix, and the values include that. These atoms have lost at least half of their shortest bonds to their own crystal, and are bonded to the other: 1 O of CeO₂ (from Ce to Ir).", "Relaxation hadn't settled in the joined cell (0.09 eV/Å)."]}, "run_times": ["structure search with the learned potential PET-MAD and D3 (114 atoms): 309 s on 16 vCPUs (AMD EPYC).", "r²SCAN+rVV10 potentials and edges of a bulk crystal in our DFT code (3 atoms): 14 s on 16 vCPUs (AMD EPYC).", "HSE06 band edges of a bulk crystal in our DFT code (3 atoms): 74 s on 16 vCPUs (AMD EPYC).", "r²SCAN+rVV10 relaxation of a slab in our DFT code, 4 runs (60 to 114 atoms): 239 to 4,273 s each on 16 vCPUs (AMD EPYC).", "r²SCAN+rVV10 single point of a slab in our DFT code, 2 runs (60 to 114 atoms): 198 to 1,999 s each on 16 vCPUs (AMD EPYC).", "r²SCAN+rVV10 relaxation of a slab in our DFT code (54 atoms): 71 s on 16 vCPUs (AMD EPYC).", "r²SCAN+rVV10 single point of a slab in our DFT code (54 atoms): 26 s on 16 vCPUs (AMD EPYC)."]}